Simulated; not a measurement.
{"property": "migration barrier, by several methods", "host": "GaAs", "host_structure": "zinc-blende", "defect": "interstitial Zr", "charge": 1, "unpaired_electrons": 3, "definition": "The highest point of the lowest path that was found on which the guest can travel without end in at least one direction, counted from the defect's lowest form (a form is a relaxed local minimum), at a fixed charge and spin. As for diffusion in equilibrium, the path needn't pass through that form, though a guest that starts there has to get out of it first. The guest may take a host atom's site while that atom stays beside it (within 3.3 Å for the lowest form, unless the path has a lower one, and about 4.7 Å on the way, or 0.3 Å more in the larger cell). It leaves out the energy to form the defect, and any trapping at others. That path is r²SCAN's, for travel in all three dimensions. A rough first look in r²SCAN tried the charges +2, +1 and 0. This one was taken as the lowest of those over part of the gap. It needn't be the stable one at a given Fermi level.", "in_every_method": "The structures are r²SCAN's, in fixed supercells on the host's r²SCAN lattice, and the other methods' values are at those. A method shares the doubts of those that it builds on. There is no zero-point, thermal or spin–orbit term, and the two functionals have no added dispersion term. The number of unpaired electrons is held. A charged cell has a uniform background, and no correction, which would nearly cancel in a barrier.", "check_against_measurements": "The measured barriers were of guests and vacancies, mostly in silicon, all under 2.1 eV, and none of a halogen. RPA+ and CCSD(T) came no nearer than r²SCAN. The search can miss a lower form or path, which no later method would mend, and a measured barrier can include trapping or be along a harder direction.", "methods": [{"method": "r²SCAN", "program": "dft", "how": "Plane-wave PAW DFT, on the host's r²SCAN lattice, with the supercell fixed and all atoms free. Forms were relaxed from many starts and joined by climbing-image elastic bands, in r²SCAN at 420 eV, in 64 sites with 2×2×2 k-points. The search then went on from its low forms and hops in 216 sites with one mean-value k-point. In all it took 157 relaxations and 91 bands in r²SCAN. r²SCAN's barrier is from single points on the deciding structures, at 520 eV with 2×2×2 k-points. Those runs were made earlier, and aren't among the times below.", "known_error": "It missed 20 measured barriers in covalent semiconductors by 0.11 eV on average (at worst 0.75 too low).", "doubts": ["Some of these results are doubtful; see the notes after them."], "barrier_eV": 2.08, "notes_on_the_results": {"doubts": ["If the spin changes on the way, to 1 unpaired electrons, the barrier in r²SCAN could be as low as 1.26 eV. The crossing between the spins wasn't calculated."]}}, {"method": "HSE06", "program": "dft", "how": "r²SCAN's value, plus the change from r²SCAN to HSE06 in self-consistent single points, in 64 sites at 520 eV with 2×2×2 k-points.", "known_error": "It missed 20 measured barriers in covalent semiconductors by 0.14 eV on average (at worst 0.76 too low).", "barrier_eV": 2.23}, {"method": "RPA+ on r²SCAN's orbitals", "program": "dft", "how": "r²SCAN's value, plus the change from r²SCAN to exact exchange with random-phase correlation and a local short-range correction, evaluated once on r²SCAN's orbitals. That is for the whole cell of 64 sites at 500 eV, without the cores' correlation, at the one k-point (½, ½, 0).", "known_error": "It missed 19 measured barriers in covalent semiconductors by 0.11 eV on average (at worst 0.78 too low). Another k-point moved its change by up to 0.24 eV in a test with a small gap, and by 0.03 or less in four others.", "barrier_eV": 2.16, "each_run_with_its_scf": ["52.6 minutes on 60 vCPUs, with 34 GiB", "54.9 minutes on 60 vCPUs, with 34 GiB"]}, {"method": "RPA+ on HSE06's orbitals", "program": "dft", "how": "HSE06's value, plus the change from HSE06 to exact exchange with random-phase correlation and a local short-range correction, evaluated once on HSE06's orbitals. That is for the whole cell of 64 sites at 500 eV, without the cores' correlation, at the one k-point (½, ½, 0).", "known_error": "It missed 20 measured barriers in covalent semiconductors by 0.11 eV on average (at worst 0.77 too low). Other k-points moved its change by up to 0.05 eV in five hops in Si and Ge.", "barrier_eV": 2.17, "each_run_with_its_scf": ["50.2 minutes on 60 vCPUs, with 48 GiB", "59.8 minutes on 60 vCPUs, with 48 GiB"]}, {"method": "CCSD(T) embedded in RPA+", "program": "dft", "how": "The value in RPA+ on HSE06's orbitals, plus the change when coupled cluster with singles, doubles and perturbative triples replaces it for a region around the defect, in the same cell and at the same k-point. It keeps about 8 to 11 virtual natural orbitals for each occupied one, with an MP2 correction for more. The rest of the crystal stays in RPA+.", "known_error": "It missed 20 measured barriers in covalent semiconductors by 0.11 eV on average (at worst 0.73 too low). A larger region or more virtual orbitals moved it by up to 0.03 eV in five simple closed-shell hops.", "why_null": "It wasn't run, since a region of whole shells, with all the nearest neighbours of the atoms that change, would have over about 33 occupied orbitals, the limit that was set for these machines' memory.", "barrier_eV": null}], "structures": {"about": "r²SCAN's places in the smaller cell, in Å, of the atoms near the change, at the minimum and then at the saddle, where like atoms are paired by nearness. The saddle needn't lie beside the minimum, so the arrows needn't show a single hop, and an atom's periodic image may be nearer to the guest than the place that is shown.", "unit_cell_ang": [[5.667, 0.0, 0.0], [0.0, 5.667, 0.0], [0.0, 0.0, 5.667]], "supercell_ang": [[0.0, -11.334, 0.0], [-11.334, 0.0, 0.0], [0.0, 0.0, -11.334]], "atoms": ["Zr 0.00 0.00 0.00 → 0.68 -0.66 -0.70", "As 0.00 0.00 -2.89 → -0.07 0.06 -3.07", "As 2.89 0.00 0.00 → 3.06 0.04 0.09", "As 0.00 -2.89 0.00 → -0.05 -3.04 0.08", "Ga 1.54 1.54 -1.54 → 1.50 1.74 -1.51", "Ga -1.54 -1.54 -1.54 → -1.72 -1.50 -1.53", "Ga 1.54 -1.54 1.55 → 1.53 -1.52 1.70", "Ga -1.54 1.54 1.55 → -1.33 1.34 1.33", "As 0.00 2.89 0.00 → 0.00 2.93 0.00", "As -2.89 0.00 0.00 → -2.90 0.00 -0.01", "As 0.00 0.00 2.89 → 0.01 0.00 2.88"]}, "run_times": ["r²SCAN single point, in the DFT code, 2 runs (65 atoms): 61 to 77 s each on 16 vCPUs (AMD EPYC).", "HSE06 single point, in the DFT code, 2 runs (65 atoms): 480 to 605 s each on 16 vCPUs (AMD EPYC).", "RPA+ single point on r²SCAN's orbitals, in the DFT code, 2 runs (65 atoms): 3,158 to 3,293 s each on 60 vCPUs (AMD EPYC, Intel Xeon).", "RPA+ single point on HSE06's orbitals, in the DFT code, 2 runs (65 atoms): 3,013 to 3,589 s each on 60 vCPUs (Intel Xeon)."]}